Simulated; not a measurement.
{"formula": "Sc2NSe", "space_group": "R-3m", "property": "orbital make-up of the electronic states", "method": {"name": "r²SCAN, with Löwdin's projections of the states", "program": "our DFT code", "known_error": "In our tests on 61 crystals, our DFT code and VASP agreed within 0.05 eV on a centre and 1 point on a share nine times in ten, but another choice of orbitals often changes a share by 10 to 60% of itself, and typically moves a centre by 0.1 eV, or by 0.3 for an early metal's d and 0.7 for a metal's p."}, "notes": ["Our DFT code projects the states on free atoms' orbitals, made orthogonal by Löwdin's method, and our own script averages over energy, so counts and shares are approximate.", "A shell's centre is the mean energy of the middle 80% of its filled states, over all its element's atoms, and its marks are the means around their 10% and 90% points. Its count includes its share of the bonds, so a formally empty shell has one too.", "What a shell has below the lowest energy that is counted, as in the 2s bands of N, O and F, is left out, so its count can be short.", "Energies are from the Fermi level, and states are counted down to −12 eV. A shell may have gaps between its marks, so its centre is a mean and needn't be a level. Weight in a distant band can pull a mark far out, and the centre too.", "Densities of states are of both spins, and are converged to about 5%, except beside narrow peaks and in dips. Those at the Fermi level are averaged over about 0.1 eV, so beside a steep edge they take in its tail.", "The rest of the states lies in shells that aren't named, such as most elements' outer s, or in no orbital, as between the atoms. Most metals' empty p shells aren't projected on, so their neighbours' counts and shares take in part of that weight.", "The d shell of Sc is wide enough to take in part of the neighbours' states, so its weight in the filled states and at the Fermi level can be too high.", "These states are calculated without spin–orbit coupling, which would split Se 4p."], "values": {"filled_shells": {"Sc 3d": {"electrons_per_atom": 1.6, "centre_eV": -3.31, "lower_mark_eV": -5.7, "upper_mark_eV": -0.2}, "N 2p": {"electrons_per_atom": 4.3, "centre_eV": -4.24, "lower_mark_eV": -5.5, "upper_mark_eV": -3.5}, "Se 4p": {"electrons_per_atom": 4.7, "centre_eV": -4.49, "lower_mark_eV": -6.2, "upper_mark_eV": -2.5}}, "states_at_the_fermi_level_per_eV_per_atom": 0.42, "mean_states_per_eV_per_atom_in_ranges_from_the_fermi_level": {"−1.5 to 0 eV": 0.17, "−0.3 to 0 eV": 0.38, "0 to 0.3 eV": 0.42, "0 to 1.5 eV": 0.43}, "shares_at_the_fermi_level_percent": {"Sc 3d": 88, "Se 4p": 5, "N 2p": 3, "the rest": 4}, "states_at_the_fermi_level_per_eV_per_atom_of_its_element": {"Sc 3d": 0.74, "N 2p": 0.059, "Se 4p": 0.083}}, "structure": {"cell": {"a": 3.43, "c": 18.129}, "sites": [["Sc", "6c", 0, 0, 0.269], ["N", "3a", 0, 0, 0], ["Se", "3b", 0, 0, 0.5]], "relaxed_in": "r²SCAN", "starting_structure": "a guess, made by putting other elements into a known structure and scaling its cell"}, "ground_state": {"method": "r²SCAN", "program": "our DFT code", "energy_above_hull_meV_per_atom": 103, "magnetic_order": "none"}, "notes_on_the_results": {"notes": ["Within 1.5 eV of the Fermi level the density of states, per eV and atom and averaged over about 0.1 eV, is highest (0.76) at +1.05 eV. Within 1.5 eV of the Fermi level it is lowest (0.027) at −1.30 eV."]}, "run_times": {"this_property": ["Our DFT code, r²SCAN single point with density of states (4 atoms, 12×12×12 k-mesh, 22×22×22 k-mesh for the density of states): 12 s on 16 vCPUs (AMD EPYC)."]}}